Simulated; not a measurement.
{"property": "how strain changes a point defect's energies", "host": "zinc-blende GaP", "formula": "GaP", "defect": "Ag on a site of Ga", "symbol": "Ag_Ga", "method": "Plane-wave PAW DFT, in a supercell of 256 sites with one k-point away from Γ, Gaussian smearing of 0.01 eV and no symmetry, at 0 K and without vibrations, dispersion or spin–orbit coupling. Each charge starts from its own lowest site, structure and spin, which a search of many sites, rebonded shapes and random moves had found in r²SCAN and HSE06, without strain. Other low shapes or spins were tried again here, and any that came lower was taken. HSE06 relaxed the atoms to 0.005 eV/Å without strain, and to 0.01 at each strain of the series. DD-r²SCAN and r²SCAN each moved the atoms again, without strain. Each method has its own lattice and elastic constants, and its cutoff's middle is 390 eV in HSE06, 450 eV in DD-r²SCAN and 450 eV in r²SCAN. DD-r²SCAN is a dielectric-dependent global hybrid on r²SCAN, whose 10.7% of exact exchange is the inverse of r²SCAN's optical permittivity. G₀W₀ gives only the slope of the host's gap, on r²SCAN's orbitals and lattice and among 6×6×6 k-points. Each relaxed cell was searched for lower electronic states, with an open shell's net spin held. A strained one starts from the unstrained structure and magnetic order, so another form may come lower under strain. Dipoles come from the stress less the perfect supercell's, averaged over the defect's own symmetry. Charged formation energies have Kumagai and Oba's correction, with r²SCAN's static permittivity and its slope in the strain. Their dipoles take the band edge's own slope, in place of the program's estimated offset.", "known_error": "Against measurements, and as a share of their mean size, HSE06 missed the volumes of 12 dopants in Si, Ge, GaAs and diamond by 20% on average, the pressure shifts of 16 levels in Si, Ge, GaAs and InP by 19%, and the traceless dipoles of 6 defects in Si and diamond by 26%, with every clear sign right. Most of those levels' shifts are largely the band's own. No other host was checked, and so no oxide or nitride.", "definitions": "Strain and stress are positive in tension. The conventional cell's a lies along x and its b in the plane of x and y, and tensors are listed as xx, yy, zz, yz, xz and xy. The elastic dipole is minus the formation energy's slope in the strain, with the atoms' chemical potentials fixed. The relaxation volume is that energy's slope in the pressure, where 1 Å³ is 6.24 meV/GPa. It's the crystal's change of volume at a fixed number of sites. An atom's listed neighbours are only its nearest, and may leave out bonds that are over about a tenth longer. A charged defect's values depend on where its electrons go, and have the Fermi level tied to the valence band's top unless they name the conduction band. Where a strain splits either edge, dipoles and slopes take its mean, while the series takes the highest valence state and the lowest conduction one. Under biaxial strain the crystal is a film on the named plane with a free face, and under uniaxial stress a bar along the named direction with free sides, both by linear elasticity. Planes or directions that are alike in HSE06 are listed apart where another method tells them apart. They may be alike only by chance. Otherwise that method's state has less symmetry, or a slight distortion was averaged away in HSE06, and then which of them is singled out is arbitrary. Slopes are for the printed orientation under each equivalent plane or direction. The series takes at each sign the one that lowers the energy most, as if the defect could turn. Each charge is oriented and turned by itself, so the difference of two charges' printed slopes needn't be a level's.", "notes": ["At the charge 0: Another spin lay close in the search, so the spin is uncertain.", "By the search it can also take the charge +1, at which it wasn't strained.", "In r²SCAN the dipole of the charge -1 has other axes than in HSE06, so that state has turned or taken another distortion.", "At a biaxial strain of +1% in HSE06, the charge -1 may have changed its form, as its energy is 28 meV lower than the stresses account for."], "host_crystal": {"space_group": "F-43m", "a_b_c_Å": {"HSE06": [5.465, 5.465, 5.465], "DD-r²SCAN": [5.444, 5.444, 5.444], "r²SCAN": [5.452, 5.452, 5.452]}, "volume_per_atom_Å3": {"HSE06": 20.4, "DD-r²SCAN": 20.17, "r²SCAN": 20.26}, "bulk_modulus_GPa": {"HSE06": 88, "DD-r²SCAN": 91, "r²SCAN": 88}, "elastic_constants_in_HSE06_GPa": {"C11": 142, "C12": 61, "C44": 72}, "band_gap_eV": {"HSE06": 2.27, "DD-r²SCAN": 2.35, "r²SCAN": 1.85}, "gap_under_pressure_meV_per_GPa": {"HSE06": -20.1, "DD-r²SCAN": -17.8, "r²SCAN": -19.1, "G₀W₀": -13.3}, "dipole_to_add_per_unit_charge_for_the_conduction_band_in_HSE06_eV": [-1.8, -1.8, -1.8, 0.0, 0.0, 0.0]}, "states": [{"charge": 0, "net_spin_μB": 2, "structure_in_HSE06": {"point_group_within_0.04_Å": "mm2", "in_words": "One Ag has 4 P at 2.42 to 2.49 Å, and lies on a site of Ga, which in the perfect crystal has 4 neighbours at a mean 2.37 Å. The largest moments, in μB, are 0.32 on P, 0.32 on P, 0.30 on Ag and 0.13 on P.", "nearest_atoms_Å": ["Ag 0.00 0.00 0.00", "P -1.46 -1.46 -1.27", "P 1.46 1.45 -1.28", "P 1.41 -1.41 1.50", "P -1.41 1.41 1.50"]}, "Bader_charges_and_volumes_in_HSE06": "Ag +0.14 e and 21.3 Å³; the perfect host's Ga +0.97 e and 14.6 Å³; the perfect host's P -0.97 e and 26.2 Å³", "elastic_dipole_eV": {"HSE06": [3.5, 3.5, 0.7, 0.0, 0.0, 3.7], "DD-r²SCAN": [3.5, 3.5, 0.6, 0.0, 0.0, 3.8], "r²SCAN": [3.2, 3.2, 0.5, 0.0, 0.0, 3.7]}, "relaxation_volume_Å3": {"HSE06": 4.7, "DD-r²SCAN": 4.4, "r²SCAN": 4.2}, "slopes_of_the_formation_energy": {"meV_per_%_of_biaxial_strain": {"(0 0 1)": {"HSE06": -64, "DD-r²SCAN": -64, "r²SCAN": -60}, "(0 1 0), (1 0 0)": {"HSE06": -12, "DD-r²SCAN": -11, "r²SCAN": -10}}, "meV_per_%_of_strain_under_uniaxial_stress": {"[1 1 0]": {"HSE06": -69, "DD-r²SCAN": -70, "r²SCAN": -67}, "[1 -1 0]": {"HSE06": 6, "DD-r²SCAN": 7, "r²SCAN": 8}, "[1 0 -1], [0 1 1], [0 1 -1], [1 0 1]": {"HSE06": -6, "DD-r²SCAN": -5, "r²SCAN": -5}}}}, {"charge": -1, "net_spin_μB": 1, "structure_in_HSE06": {"point_group_within_0.04_Å": "3m", "in_words": "One Ag has 4 P at 2.44 to 2.48 Å, and lies on a site of Ga, which in the perfect crystal has 4 neighbours at a mean 2.37 Å. The largest moments, in μB, are 0.32 on P and 0.18 on Ag.", "nearest_atoms_Å": ["Ag 0.00 0.00 0.00", "P -1.36 -1.49 -1.36", "P -1.36 1.36 1.49", "P 1.49 1.36 -1.36", "P 1.43 -1.43 1.43"]}, "Bader_charges_and_volumes_in_HSE06": "Ag +0.13 e and 21.2 Å³", "elastic_dipole_eV": {"HSE06": [2.4, 2.4, 2.4, 2.4, -2.4, 2.4], "DD-r²SCAN": [2.5, 2.5, 2.5, 2.5, -2.5, 2.5], "r²SCAN": [4.0, -1.4, 4.0, 0.0, 0.0, 0.0]}, "relaxation_volume_Å3": {"HSE06": 4.4, "DD-r²SCAN": 4.4, "r²SCAN": 4.0}, "relaxation_volume_with_the_Fermi_level_at_the_conduction_band_Å3": {"HSE06": 7.7, "DD-r²SCAN": 7.2, "r²SCAN": 7.0}, "slopes_of_the_formation_energy": {"meV_per_%_of_biaxial_strain": {"(0 0 1), (1 0 0)": {"HSE06": -28, "DD-r²SCAN": -28, "r²SCAN": 8}, "(0 1 0)": {"HSE06": -28, "DD-r²SCAN": -28, "r²SCAN": -91}}, "meV_per_%_of_strain_under_uniaxial_stress": {"[1 1 0], [0 1 1]": {"HSE06": -38, "DD-r²SCAN": -39, "r²SCAN": 4}, "[1 -1 0], [0 1 -1]": {"HSE06": 11, "DD-r²SCAN": 11, "r²SCAN": 4}, "[1 0 -1]": {"HSE06": -38, "DD-r²SCAN": -39, "r²SCAN": -45}, "[1 0 1]": {"HSE06": 11, "DD-r²SCAN": 11, "r²SCAN": -45}}}}, {"charge": -2, "net_spin_μB": 0, "structure_in_HSE06": {"point_group_within_0.04_Å": "-43m", "in_words": "One Ag has 4 P at 2.44 Å, and lies on a site of Ga, which in the perfect crystal has 4 neighbours at a mean 2.37 Å.", "nearest_atoms_Å": ["Ag 0.00 0.00 0.00", "P -1.41 -1.41 -1.41", "P 1.41 1.41 -1.41", "P 1.41 -1.41 1.41", "P -1.41 1.41 1.41"]}, "Bader_charges_and_volumes_in_HSE06": "Ag +0.09 e and 21.1 Å³", "elastic_dipole_eV": {"HSE06": [2.9, 2.9, 2.9, 0.0, 0.0, 0.0], "DD-r²SCAN": [3.0, 3.0, 3.0, 0.0, 0.0, 0.0], "r²SCAN": [2.7, 2.7, 2.7, 0.0, 0.0, 0.0]}, "relaxation_volume_Å3": {"HSE06": 5.3, "DD-r²SCAN": 5.3, "r²SCAN": 4.9}, "relaxation_volume_with_the_Fermi_level_at_the_conduction_band_Å3": {"HSE06": 11.7, "DD-r²SCAN": 11.0, "r²SCAN": 11.0}, "slopes_of_the_formation_energy": {"meV_per_%_of_biaxial_strain": {"(0 0 1), (0 1 0), (1 0 0)": {"HSE06": -33, "DD-r²SCAN": -34, "r²SCAN": -31}}, "meV_per_%_of_strain_under_uniaxial_stress": {"[1 1 0], [1 -1 0], [1 0 -1], [0 1 1], [0 1 -1], [1 0 1]": {"HSE06": -16, "DD-r²SCAN": -17, "r²SCAN": -15}}}}], "levels": [{"transition": "(0/-1)", "above_the_valence_band_eV": {"HSE06": 0.44, "DD-r²SCAN": 0.5, "r²SCAN": 0.3}, "growth_of_its_distance_from_the_valence_band_meV_per_GPa": {"HSE06": -1, "DD-r²SCAN": 0, "r²SCAN": -1}, "growth_of_its_distance_from_the_conduction_band_meV_per_GPa": {"HSE06": -19, "DD-r²SCAN": -17, "r²SCAN": -18}}, {"transition": "(-1/-2)", "above_the_valence_band_eV": {"HSE06": 0.82, "DD-r²SCAN": 0.88, "r²SCAN": 0.68}, "growth_of_its_distance_from_the_valence_band_meV_per_GPa": {"HSE06": 5, "DD-r²SCAN": 5, "r²SCAN": 6}, "growth_of_its_distance_from_the_conduction_band_meV_per_GPa": {"HSE06": -25, "DD-r²SCAN": -23, "r²SCAN": -25}}], "agreement_of_the_methods": "Each of the defect's volumes and slopes has 3 methods. Of the 20 that aren't close to zero, they differ on the sign of 3 (the biaxial slope for the charge -1 on (0 0 1), the uniaxial slope for the charge -1 on [1 1 0] and the uniaxial slope for the charge -1 on [1 0 1]), and their range is a median 10% of the largest size. They agree on the order of the charges' volumes.", "series_in_HSE06": {"hydrostatic_pressure": {"volume_change_%": [-1.5, 0.0, 1.5], "pressure_GPa": [1.36, 0.0, -1.27], "band_gap_eV": [2.246, 2.271, 2.295], "charge_0": {"change_in_formation_energy_meV": [38, 0, -39], "mean_distance_from_Ag_to_its_4_nearest_P_Å": [2.443, 2.457, 2.471]}, "charge_-1": {"change_in_formation_energy_meV": [37, 0, -38], "mean_distance_from_Ag_to_its_4_nearest_P_Å": [2.432, 2.445, 2.459]}, "charge_-2": {"change_in_formation_energy_meV": [44, 0, -46], "mean_distance_from_Ag_to_its_4_nearest_P_Å": [2.423, 2.436, 2.449]}, "(0/-1)_above_the_valence_band_eV": [0.437, 0.438, 0.439], "(-1/-2)_above_the_valence_band_eV": [0.827, 0.82, 0.811]}, "biaxial_strain_on_(0 0 1)_unless_another_is_named": {"strain_%": [-2.0, -1.0, 0.0, 1.0, 2.0], "stress_GPa": [-3.21, -1.55, 0.0, 1.46, 2.82], "volume_change_per_unit_strain": 1.14, "band_gap_eV": [2.046, 2.16, 2.271, 2.114, 1.959], "rise_of_the_valence_top_beyond_its_mean_slope_meV": [81, 38, 0, 71, 139], "what_spin–orbit_coupling_would_add_to_that_rise_meV": [0, 0, 0, -18, -24], "charge_0": {"plane": ["(0 1 0)", "(0 1 0)", null, "(0 0 1)", "(0 0 1)"], "change_in_formation_energy_meV": [-98, -35, 0, -67, -139], "mean_distance_from_Ag_to_its_4_nearest_P_Å": [2.43, 2.441, 2.457, 2.468, 2.479]}, "charge_-1": {"change_in_formation_energy_meV": [-110, -47, 0, -160, -322], "mean_distance_from_Ag_to_its_4_nearest_P_Å": [2.423, 2.433, 2.445, 2.451, 2.46]}, "charge_-2": {"change_in_formation_energy_meV": [-107, -46, 0, -178, -355], "mean_distance_from_Ag_to_its_4_nearest_P_Å": [2.417, 2.426, 2.436, 2.447, 2.457]}, "(0/-1)_above_the_valence_band_eV": [0.426, 0.427, 0.438, 0.345, 0.255], "(-1/-2)_above_the_valence_band_eV": [0.823, 0.82, 0.82, 0.801, 0.787]}, "uniaxial_stress_along_[1 1 0]_unless_another_is_named": {"strain_%": [-1.0, 0.0, 1.0], "stress_GPa": [-1.5, 0.0, 1.44], "volume_change_per_unit_strain": 0.56, "band_gap_eV": [2.175, 2.271, 2.183], "rise_of_the_valence_top_beyond_its_mean_slope_meV": [60, 0, 34], "what_spin–orbit_coupling_would_add_to_that_rise_meV": [-17, 0, -6], "charge_0": {"direction": ["[1 -1 0]", null, "[1 1 0]"], "change_in_formation_energy_meV": [-10, 0, -69], "mean_distance_from_Ag_to_its_4_nearest_P_Å": [2.452, 2.457, 2.462]}, "charge_-1": {"direction": ["[1 -1 0]", null, "[1 1 0]"], "change_in_formation_energy_meV": [-101, 0, -75], "mean_distance_from_Ag_to_its_4_nearest_P_Å": [2.438, 2.445, 2.449]}, "charge_-2": {"change_in_formation_energy_meV": [-106, 0, -86], "mean_distance_from_Ag_to_its_4_nearest_P_Å": [2.432, 2.436, 2.441]}, "(0/-1)_above_the_valence_band_eV": [0.347, 0.438, 0.432], "(-1/-2)_above_the_valence_band_eV": [0.815, 0.82, 0.809]}}, "run_times": ["r²SCAN relaxation and search for lower states of the perfect supercell, in the DFT code (256 atoms): 176 s on 32 vCPUs (AMD EPYC).", "r²SCAN relaxation, in the DFT code, 2 runs (256 atoms): 185 to 3,159 s each on 16 vCPUs (Intel Xeon 6975P-C, Intel Xeon Platinum 8259CL).", "HSE06 relaxation and search for lower states of the perfect supercell, in the DFT code (256 atoms): 56 s on one H200.", "HSE06 relaxation, in the DFT code, 2 runs (256 atoms): 18 to 67 s each on one H100.", "HSE06 relaxation and search for lower states, in the DFT code, 5 runs (256 atoms): 65 to 193 s each on one H100.", "HSE06 relaxations and searches for lower states under strain of the perfect supercell, in the DFT code, 4 runs (256 atoms): 96 to 179 s each on one H200.", "HSE06 relaxations and searches for lower states under strain of the perfect supercell, in the DFT code (256 atoms): 179 s on one H100.", "HSE06 relaxations and searches for lower states under strain, in the DFT code, 3 runs (256 atoms): 451 to 690 s each on one H100.", "DD-r²SCAN relaxation and search for lower states of the perfect supercell, in the DFT code (256 atoms): 72 s on one H100.", "DD-r²SCAN relaxation and search for lower states, in the DFT code, 3 runs (256 atoms): 83 to 121 s each on one H100.", "r²SCAN relaxation and search for lower states, in the DFT code, 3 runs (256 atoms): 309 to 1,685 s each on 32 vCPUs (AMD EPYC 9755)."]}